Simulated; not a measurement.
{"material": "Pm-3m YPd₃(111) on I-42d SiO₂(101)", "family": "metals on semiconductors and insulators", "design": {"substrate": "SiO2 I-42d", "film": "YPd3", "fit": 1}, "method": "One abrupt interface between two stoichiometric slabs in vacuum, at 0 K, with the film strained to the substrate. Indices are on the axes of each space group's standard setting. Each crystal was relaxed beforehand in r²SCAN+rVV10 in VASP. The learned potential PET-MAD ranked its faces and endings, and with D3 chose the arrangement, and but for magnetic metals and some other magnets set the film's thinning and inner displacements and each slab's far face, which DFT holds as they are. r²SCAN+rVV10 in our DFT code (PAW, 480 eV, dipole correction) relaxed up to 6 Å on each side of the interface, and the same atoms of each slab alone, for up to three pairs of endings. The values are those of the pair with the highest work of separation less the cost of its two cuts, which is the potential's less what the bare slabs gain in DFT. Band edges are those of the unstrained bulk crystals in HSE06, plus any spin–orbit shift from r²SCAN in VASP, lined up by the atoms' potentials in each slab's middle, and followed to the interface along any field there.", "check_against_measurements": {"summary": "The barriers were compared with published measurements on 249 pairs, whatever face was measured and with a pair's two barriers related by its measured gap, and were 0.45 eV off for electrons and 0.53 for holes (root mean square), with the largest misses on wide gaps. Their differences between two substrates under one metal beat predicting none, though for electrons only narrowly without the gaps of over 5 eV, but those between two metals on one substrate didn't: they were 0.44 eV off against 0.38, though 70% of those measured at 0.2 eV or more had the right sign. The works were compared with those of 62 pairs, mostly from liquid drops on ceramics or glass and then raised by 28% (the median by which the solid metals' calculated surface energies exceed their liquids' measured surface tensions), and were 0.76 J/m² too high on average, most of all on nitrides, SiC and diamond, and their differences were worse than predicting none (1.04 against 0.54 J/m²). The dipole is unchecked. Where two metals' barriers were calculated to differ by 0.65 eV or more, the measured difference was typically a third of that, so a ranking of metals is the calculation's, and may not hold in real contacts. The 25 electron barriers that were calculated at 0.6 eV or less, with 1.5 eV or more for holes, were 0.5 eV too low on average. About a fifth of the library was added after this comparison: most of its magnets, ordered alloys and semimetals, every crystal of over 24 atoms, and those with Pr, Nd or a noble gas. Eleven electron barriers with those metals, seven of them Cr's, were then 0.77 eV off, or 0.43 without Cr on BN, which was 2.2 eV too low. Three more were stopped unfinished.", "properties": {"electron barrier": {"bar": "missed, with an error in a change of substrate of 0.63 eV, against a bar of 0.40 and 1.31 for predicting no change", "least_change_taken_as_resolved": "0.65 eV"}, "hole barrier": {"bar": "missed, with an error in a change of substrate of 0.80 eV, against a bar of 0.40 and 1.71 for predicting no change", "least_change_taken_as_resolved": "0.8 eV"}}, "failed": {"a barrier's change between two metals on one substrate": "an error of 0.44 eV, against a bar of 0.40 and 0.38 for predicting no change", "work of separation": "an error in a change of 1.04 J/m², against a bar of 0.45 and 0.54 for predicting no change"}}, "known_limit": "Against measurements of liquid metals on crystals with a gap, this method's works of separation did worse than predicting no change. They are those of ideal, clean faces, and can be many times the measured ones, above all on diamond, SiC and nitrides. Our DFT code often warns that a k-mesh, which is shifted off Γ, lacks the crystal's symmetry. For 107 bulk crystals with that warning, the HSE06 gaps were within 0.1 eV of VASP's. Its effect on the slabs is untested.", "warnings": ["Nothing tests how far the two crystals would react in time, or whether this interface could be grown. Other faces, endings or oxygen contents can give very different values."], "caution": "Some of these results are doubtful; see the notes after them.", "substrate": {"formula": "SiO2", "space_group": "I-42d", "lattice_lengths_A": [4.886, 4.886, 7.298], "face": "(101)", "cells_in_the_ending": 2, "outer_planes_before_relaxing": "O, Si₂O₂ at 1.6 Å, O₂ at 2.0 Å, Si₂O₂ at 2.5 Å", "on_the_relaxed_bare_face": "each element's outermost atom lies at a depth of 0.0 Å for O and 1.1 Å for Si", "hse06_gap_eV": 7.83, "r2scan_rvv10_gap_without_spin_orbit_coupling_eV": 6.53, "spin_orbit_coupling_included": false, "bare_ionisation_energy_eV": 10.0, "bare_electron_affinity_eV": 2.17}, "film": {"formula": "YPd3", "space_group": "Pm-3m", "lattice_lengths_A": [4.083, 4.083, 4.083], "face": "(111)", "cells_in_the_ending": 1, "outer_planes_before_relaxing": "YPd₃, YPd₃ at 2.4 Å", "on_the_relaxed_bare_face": "each element's outermost atom lies at a depth of 0.0 Å for Y and 0.1 Å for Pd", "note": "The lattice lengths are the unstrained crystal's, and the bare levels the strained film's.", "bare_work_function_eV": 4.15}, "fit": "3 cells of YPd₃(111) on 4 of SiO₂(101), with [11-2] along [010], in 85.8 Å² and 180 atoms; the film is strained by +1.4% and −2.3% in the plane and +0.5% along its normal", "values": {"electron_barrier_eV": 2.97, "hole_barrier_eV": 4.86, "work_of_separation_J_per_m2": 1.24, "shortest_distance_across_A": 2.19, "interface_dipole_eV": -0.99}, "standard_errors": {"electron_barrier_eV": 0.08, "hole_barrier_eV": 0.08, "interface_dipole_eV": 0.08}, "definitions": {"electron_barrier_eV": "The substrate's conduction edge less the Fermi level.", "hole_barrier_eV": "The Fermi level less the substrate's valence edge.", "work_of_separation_J_per_m2": "The energy to part the interface into two relaxed slabs, with the film still strained.", "shortest_distance_across_A": "The shortest distance between an atom of the substrate and one of the film.", "interface_dipole_eV": "How far joining raises the film's levels against the substrate's, from where a common vacuum level puts them.", "standard_errors": "Rough allowances for tied endings, a field in a slab, charge in r²SCAN's bands or a semimetal's gap on the k-mesh. They aren't statistical, and leave out the method's own error."}, "search": ["the learned potential PET-MAD, with D3's dispersion, relaxed 32 placings of 2 pairs of endings, and has a work of separation of 2.53 J/m² for this one", "SiO₂(101) is made neutral by a partly filled outer plane, and ends, before relaxing and in 2 cells of its face, in O, Si₂O₂ at 1.6 Å, O₂ at 2.0 Å, Si₂O₂ at 2.5 Å", "YPd₃ ends, before relaxing and in one cell of its face, in YPd₃, YPd₃ at 2.4 Å"], "other_endings": ["in the same DFT with SiO₂ ending in O, O at 0.4 Å, Si₂O at 0.9 Å, O₂ at 2.5 Å, which ranks 0.60 J/m² behind: electron barrier 3.07 eV, hole barrier 4.75 eV, dipole −4.71 eV and work of separation 1.73 J/m², with a bare ionisation energy of 13.61 eV for SiO₂ and Y–O nearest across (its joined cell's furthest atom, of O, moved 2.46 Å; less sure, for a field in a slab, states deep in a bare slab's gap, a rearranged joined cell, a rearranged bare slab and a slab that may have changed form)"], "bonding": "shortest distance across 2.19 Å (Y–O, the film's atom first); contacts within 1.17 times their covalent radii and 0.7 Å of both atoms' shortest: Y–O 5.8 per nm² at 2.19–2.84 Å, Pd–O 3.5 per nm² at 2.21–2.33 Å, Pd–Si 2.3 per nm² at 2.34 Å", "structure": {"cell_A": [[-9.771, 0.0, 0.0], [-4.886, -8.782, 0.0], [0.0, 0.0, 44.8]], "symbols": "O Si Si O O O O O O Si Si O O Si Si O O O O O O Si Si O O Si Si O O O O O O Si Si O O Si Si O O O O O O Si Si O O Si Si O O O O O O Si Si O O Si Si O O O O O O Si Si O O Si Si O O O O O O Si Si O O Si Si O O O O O O Si Si O O Si Si O O O O O O Si Si O O Si Si O O O O O O Si Si O Y Pd Pd Pd Y Pd Pd Pd Y Pd Pd Pd Y Pd Pd Pd Y Pd Pd Pd Y Pd Pd Pd Y Pd Pd Pd Y Pd Pd Pd Y Pd Pd Pd Y Pd Pd Pd Y Pd Pd Pd Y Pd Pd Pd Y Pd Pd Pd Y Pd Pd Pd Y Pd Pd Pd", "substrate_atoms": 120, "positions_from_the_learned_potential_A": [[-6.8, -6.27, 6.98], [-10.04, -2.19, 9.03], [-7.37, -6.56, 8.37], [-6.22, -3.24, 8.58], [-8.61, -7.64, 8.55], [-8.03, -5.21, 9.16], [-5.52, -0.69, 9.07], [-8.59, -2.63, 9.4], [-6.24, -7.03, 9.52], [-7.44, -3.81, 9.54], [-4.94, -7.94, 9.53], [-6.82, -3.65, 11.02], [-9.27, -8.12, 11.04], [-9.77, -8.15, 12.57], [-7.33, -3.76, 12.57], [-6.11, -0.42, 12.64], [-8.55, -4.81, 12.64], [-7.86, -2.32, 13.08], [-5.41, -6.72, 13.08], [-8.55, -8.62, 13.52], [-6.11, -4.23, 13.52], [-7.33, -0.89, 13.59], [-4.89, -5.28, 13.59], [-6.8, -0.97, 15.11], [-9.24, -5.36, 15.11], [-9.77, -5.44, 16.63], [-7.33, -1.04, 16.63], [-6.11, -6.49, 16.7], [-8.55, -2.1, 16.7], [-7.86, -8.39, 17.14], [-5.41, -4.0, 17.14], [-8.55, -5.9, 17.58], [-6.11, -1.51, 17.58], [-7.33, -6.95, 17.65], [-4.89, -2.56, 17.65], [-6.8, -7.03, 19.17], [-9.24, -2.64, 19.17], [-9.77, -2.72, 20.69], [-7.33, -7.11, 20.69], [-6.11, -3.77, 20.76], [-8.55, -8.16, 20.76], [-7.86, -5.67, 21.2], [-5.41, -1.28, 21.2], [-8.56, -3.18, 21.64], [-6.1, -7.59, 21.67], [-7.34, -4.23, 21.66], [-4.87, -8.65, 21.73], [-6.79, -4.3, 23.17], [-9.22, -8.65, 23.25], [-4.49, -0.11, 24.82], [-7.5, -4.49, 24.58], [-5.82, -0.99, 25.04], [-9.03, -5.04, 24.4], [-7.42, -3.1, 25.36], [-5.18, -7.73, 25.43], [-8.29, -0.74, 25.85], [-6.7, -5.66, 25.35], [-6.9, -1.7, 26.03], [-5.16, -6.12, 25.5], [-9.62, -5.28, 26.93], [-11.68, -6.27, 6.98], [-5.15, -2.19, 9.03], [-12.25, -6.56, 8.37], [-11.11, -3.24, 8.58], [-13.49, -7.64, 8.55], [-3.14, -5.21, 9.16], [-0.63, -0.69, 9.07], [-3.71, -2.63, 9.4], [-11.12, -7.03, 9.52], [-2.56, -3.81, 9.54], [-9.82, -7.94, 9.53], [-11.7, -3.65, 11.02], [-14.15, -8.12, 11.04], [-4.89, -8.15, 12.57], [-2.44, -3.76, 12.57], [-1.22, -0.42, 12.64], [-3.66, -4.81, 12.64], [-2.97, -2.32, 13.08], [-10.3, -6.72, 13.08], [-13.44, -8.62, 13.52], [-10.99, -4.23, 13.52], [-2.44, -0.89, 13.59], [-9.77, -5.28, 13.59], [-1.92, -0.97, 15.11], [-4.36, -5.36, 15.11], [-4.89, -5.44, 16.63], [-2.44, -1.04, 16.63], [-10.99, -6.49, 16.7], [-3.66, -2.1, 16.7], [-12.74, -8.39, 17.14], [-10.3, -4.0, 17.14], [-3.66, -5.9, 17.58], [-1.22, -1.51, 17.58], [-12.21, -6.95, 17.65], [-9.77, -2.56, 17.65], [-11.69, -7.03, 19.17], [-4.36, -2.64, 19.17], [-4.89, -2.72, 20.69], [-12.21, -7.11, 20.69], [-10.99, -3.77, 20.76], [-13.44, -8.16, 20.76], [-12.74, -5.67, 21.2], [-10.3, -1.28, 21.2], [-3.67, -3.16, 21.63], [-11.0, -7.58, 21.66], [-2.46, -4.22, 21.67], [-9.77, -8.62, 21.71], [-11.83, -4.21, 23.23], [-9.2, -0.1, 23.27], [-9.54, -0.36, 24.82], [-2.72, -4.7, 24.6], [-10.61, -1.57, 25.03], [-4.17, -5.4, 24.41], [-2.79, -3.44, 25.66], [-9.44, -7.44, 25.62], [-3.23, -0.86, 25.47], [-11.49, -5.85, 25.16], [-2.11, -1.91, 26.03], [-9.91, -5.87, 25.47], [-4.63, -5.57, 26.92], [-5.6, -6.79, 37.82], [-8.04, -2.4, 37.7], [-8.04, -5.33, 37.7], [-5.6, -3.86, 37.69], [-3.95, -3.86, 35.39], [-6.39, -5.34, 35.41], [-6.38, -2.38, 35.41], [-3.96, -6.79, 35.41], [-7.19, -3.86, 33.04], [-4.75, -8.25, 33.04], [-4.75, -5.32, 33.04], [-7.19, -6.79, 33.04], [-5.56, -6.78, 30.73], [-7.99, -2.37, 30.67], [-8.01, -5.35, 30.68], [-5.53, -3.81, 30.63], [-3.83, -3.85, 28.0], [-6.42, -5.32, 28.47], [-6.38, -2.37, 28.25], [-3.84, -6.88, 28.54], [-5.6, -0.94, 37.82], [-3.16, -5.33, 37.7], [-12.93, -8.25, 37.7], [-10.48, -6.79, 37.69], [-8.83, -6.79, 35.39], [-11.27, -8.27, 35.41], [-11.27, -5.31, 35.41], [-3.96, -0.93, 35.41], [-12.08, -6.79, 33.04], [-4.75, -2.4, 33.04], [-9.63, -8.25, 33.04], [-7.19, -0.93, 33.04], [-5.54, -0.94, 30.71], [-3.12, -5.26, 30.7], [-12.89, -8.28, 30.72], [-10.42, -6.81, 30.7], [-8.77, -6.89, 28.16], [-11.21, -8.3, 28.45], [-11.28, -5.31, 28.51], [-3.93, -0.97, 28.37], [-10.49, -3.86, 37.82], [-8.04, -8.25, 37.7], [-3.16, -2.4, 37.7], [-0.71, -0.94, 37.69], [-8.83, -0.93, 35.39], [-1.5, -2.41, 35.41], [-6.38, -8.24, 35.41], [-8.84, -3.86, 35.41], [-2.3, -0.93, 33.04], [-9.63, -5.32, 33.04], [-9.63, -2.4, 33.04], [-2.3, -3.86, 33.04], [-10.42, -3.86, 30.72], [-8.0, -8.25, 30.7], [-3.1, -2.43, 30.67], [-0.65, -0.95, 30.7], [-8.83, -0.87, 28.2], [-1.52, -2.2, 28.31], [-6.37, -8.25, 28.42], [-8.79, -3.73, 28.45]], "relaxed_positions_A": [[-6.8, -6.27, 6.98], [-10.04, -2.19, 9.03], [-7.37, -6.56, 8.37], [-6.22, -3.24, 8.58], [-8.61, -7.64, 8.55], [-8.03, -5.21, 9.16], [-5.52, -0.69, 9.07], [-8.59, -2.63, 9.4], [-6.24, -7.03, 9.52], [-7.44, -3.81, 9.54], [-4.94, -7.94, 9.53], [-6.82, -3.65, 11.02], [-9.27, -8.12, 11.04], [-9.77, -8.15, 12.57], [-7.33, -3.76, 12.57], [-6.11, -0.42, 12.64], [-8.55, -4.81, 12.64], [-7.86, -2.32, 13.08], [-5.41, -6.72, 13.08], [-8.55, -8.62, 13.52], [-6.11, -4.23, 13.52], [-7.33, -0.89, 13.59], [-4.89, -5.28, 13.59], [-6.8, -0.97, 15.11], [-9.24, -5.36, 15.11], [-9.77, -5.44, 16.63], [-7.33, -1.04, 16.63], [-6.11, -6.49, 16.7], [-8.55, -2.1, 16.7], [-7.86, -8.39, 17.14], [-5.41, -4.0, 17.14], [-8.55, -5.9, 17.58], [-6.11, -1.51, 17.58], [-7.33, -6.95, 17.65], [-4.89, -2.56, 17.65], [-6.8, -7.03, 19.17], [-9.24, -2.64, 19.17], [-9.77, -2.72, 20.69], [-7.33, -7.11, 20.69], [-6.11, -3.77, 20.76], [-8.55, -8.16, 20.76], [-7.86, -5.67, 21.2], [-5.41, -1.28, 21.2], [-8.55, -3.18, 21.63], [-6.1, -7.59, 21.65], [-7.33, -4.23, 21.68], [-4.87, -8.65, 21.75], [-6.78, -4.29, 23.18], [-9.2, -8.67, 23.24], [-4.5, -0.13, 24.84], [-7.49, -4.46, 24.61], [-5.86, -0.97, 25.03], [-9.0, -5.04, 24.41], [-7.44, -3.05, 25.34], [-5.18, -7.7, 25.41], [-8.31, -0.71, 25.86], [-6.65, -5.6, 25.39], [-6.9, -1.68, 26.07], [-5.11, -6.09, 25.51], [-9.55, -5.31, 26.96], [-11.68, -6.27, 6.98], [-5.15, -2.19, 9.03], [-12.25, -6.56, 8.37], [-11.11, -3.24, 8.58], [-13.49, -7.64, 8.55], [-3.14, -5.21, 9.16], [-0.63, -0.69, 9.07], [-3.71, -2.63, 9.4], [-11.12, -7.03, 9.52], [-2.56, -3.81, 9.54], [-9.82, -7.94, 9.53], [-11.7, -3.65, 11.02], [-14.15, -8.12, 11.04], [-4.89, -8.15, 12.57], [-2.44, -3.76, 12.57], [-1.22, -0.42, 12.64], [-3.66, -4.81, 12.64], [-2.97, -2.32, 13.08], [-10.3, -6.72, 13.08], [-13.44, -8.62, 13.52], [-10.99, -4.23, 13.52], [-2.44, -0.89, 13.59], [-9.77, -5.28, 13.59], [-1.92, -0.97, 15.11], [-4.36, -5.36, 15.11], [-4.89, -5.44, 16.63], [-2.44, -1.04, 16.63], [-10.99, -6.49, 16.7], [-3.66, -2.1, 16.7], [-12.74, -8.39, 17.14], [-10.3, -4.0, 17.14], [-3.66, -5.9, 17.58], [-1.22, -1.51, 17.58], [-12.21, -6.95, 17.65], [-9.77, -2.56, 17.65], [-11.69, -7.03, 19.17], [-4.36, -2.64, 19.17], [-4.89, -2.72, 20.69], [-12.21, -7.11, 20.69], [-10.99, -3.77, 20.76], [-13.44, -8.16, 20.76], [-12.74, -5.67, 21.2], [-10.3, -1.28, 21.2], [-3.66, -3.16, 21.61], [-10.99, -7.58, 21.64], [-2.46, -4.22, 21.68], [-9.76, -8.63, 21.73], [-11.79, -4.24, 23.23], [-9.2, -0.08, 23.27], [-9.55, -0.34, 24.84], [-2.68, -4.71, 24.61], [-10.63, -1.53, 24.99], [-4.13, -5.42, 24.38], [-2.78, -3.43, 25.62], [-9.42, -7.45, 25.58], [-3.25, -0.89, 25.48], [-11.45, -5.84, 25.19], [-2.1, -1.92, 26.04], [-9.87, -5.88, 25.49], [-4.54, -5.52, 26.9], [-5.63, -6.77, 37.85], [-8.07, -2.38, 37.72], [-8.07, -5.3, 37.72], [-5.63, -3.84, 37.72], [-3.98, -3.84, 35.41], [-6.41, -5.32, 35.44], [-6.41, -2.36, 35.44], [-3.99, -6.77, 35.44], [-7.22, -3.84, 33.07], [-4.78, -8.23, 33.07], [-4.78, -5.3, 33.07], [-7.22, -6.76, 33.07], [-5.57, -6.76, 30.76], [-8.02, -2.36, 30.68], [-8.01, -5.31, 30.7], [-5.54, -3.79, 30.65], [-3.86, -3.82, 28.1], [-6.4, -5.3, 28.48], [-6.42, -2.37, 28.26], [-3.86, -6.85, 28.53], [-5.63, -0.91, 37.85], [-3.19, -5.3, 37.72], [-12.96, -8.23, 37.72], [-10.51, -6.77, 37.72], [-8.86, -6.77, 35.41], [-11.3, -8.24, 35.44], [-11.3, -5.29, 35.44], [-3.99, -0.91, 35.44], [-12.1, -6.76, 33.07], [-4.78, -2.37, 33.07], [-9.66, -8.23, 33.07], [-7.22, -0.91, 33.07], [-5.57, -0.93, 30.73], [-3.13, -5.25, 30.71], [-12.92, -8.25, 30.73], [-10.45, -6.78, 30.73], [-8.8, -6.87, 28.29], [-11.25, -8.29, 28.46], [-11.29, -5.28, 28.5], [-3.96, -0.94, 28.37], [-10.52, -3.84, 37.85], [-8.07, -8.23, 37.72], [-3.19, -2.38, 37.72], [-0.74, -0.91, 37.72], [-8.86, -0.91, 35.41], [-1.53, -2.39, 35.44], [-6.41, -8.22, 35.44], [-8.87, -3.84, 35.44], [-2.33, -0.91, 33.07], [-9.66, -5.3, 33.07], [-9.66, -2.37, 33.07], [-2.33, -3.84, 33.07], [-10.44, -3.84, 30.74], [-8.02, -8.24, 30.74], [-3.11, -2.4, 30.69], [-0.67, -0.94, 30.73], [-8.86, -0.85, 28.25], [-1.55, -2.18, 28.3], [-6.4, -8.22, 28.45], [-8.83, -3.73, 28.45]], "largest_force_eV_per_A": 0.057}, "notes_on_the_results": {"warnings": ["The slab of SiO₂ carries a field, by which its levels are put 0.51 eV higher at the interface than in its middle. The values are less sure for that.", "Alone, the slab of SiO₂ has states deep in its gap, as a face that isn't fully reconstructed does. Its bare levels, the dipole and the work may therefore be far from a real surface's, and so may the line-up where the crystals hardly bond.", "The joined cell has rearranged, moving an atom of O in SiO₂ by 1.2 Å, and another search could end elsewhere.", "Alone, the slab of SiO₂ has rearranged, moving an atom of Si by 2.1 Å. Its bare levels are that slab's, and the work is measured against it."]}, "run_times": ["structure search with the learned potential PET-MAD and D3 (180 atoms): 827 s on 16 vCPUs (AMD EPYC).", "r²SCAN+rVV10 potentials and edges of a bulk crystal in our DFT code (6 atoms): 6 s on 16 vCPUs (AMD EPYC).", "HSE06 band edges of a bulk crystal in our DFT code (6 atoms): 8 s on 16 vCPUs (AMD EPYC).", "r²SCAN+rVV10 relaxation of a slab in our DFT code, 5 runs (60 to 180 atoms): 68 to 802 s each on 16 vCPUs (AMD EPYC, Intel Xeon).", "r²SCAN+rVV10 single point of a slab in our DFT code, 5 runs (60 to 180 atoms): 125 to 903 s each on 16 vCPUs (AMD EPYC, Intel Xeon)."]}